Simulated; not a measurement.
{"series": "Adsorption of SiH3(NSi2H6) on monoclinic HfO₂(001)", "what_changes": "how the surface is ended", "about": "These values are gathered from the members' own records, and the series may have further members that aren't given here. A pair of members is compared in the methods that have both. The methods disagree on it if two put it in opposite orders, each by more than any stated margin, and it's otherwise too close to tell if one is within that margin. Signs are counted likewise. A percentage is null where the mean size is within the margin. Agreement between methods doesn't show that they're right.", "quantities": [{"quantity": "adsorption energy, in eV", "methods_and_checks": ["Plane-wave PAW DFT, with one adsorbate in a periodic slab's cell. A learned potential proposed the poses, r²SCAN+rVV10 relaxed the best, and the other functionals took its lowest structure, which they relaxed again on metals and left as it was elsewhere, so another form may be lower in them. Each value is for the lowest structure found in which the adsorbate stays whole, counted from the clean slab and the free adsorbate, and is negative for binding. A member that reacted in every start, or in effect in its lowest structure, is missing. Reactions weren't searched for and no barrier was calculated, so a member with no remark on a lower product may be only metastable too. Members can also differ in their cell, as each one's coverage shows, and unlike surfaces in their slab's thickness and in how fully they're ended."], "members": [{"member": "bare monoclinic HfO₂(001)", "note": "0.9 per nm²; Si bonded to the surface's O at 1.66 Å, with 1 Hf–O bond of the slab opened; counted from a metastable form of the clean slab; the search also met a lower product of a reaction, at -2.80 eV in r²SCAN+rVV10; its class is unchecked against measurements", "r²SCAN+rVV10": -2.05, "rev-vdW-DF2": -1.6, "RPBE-D3": -1.47, "HSE06-D3": -2.34, "ωB97M-V": -1.98}, {"member": "fluorinated monoclinic HfO₂(001), with 7.6 bridging F per nm²", "note": "0.9 per nm²; H bonded to the surface's Hf at 2.24 Å; counted from a metastable form of the clean slab; the search also met a lower product of a reaction, at -1.29 eV in r²SCAN+rVV10; its class is unchecked against measurements", "r²SCAN+rVV10": -1.0, "rev-vdW-DF2": -0.81, "RPBE-D3": -0.77, "HSE06-D3": -1.15, "ωB97M-V": -1.05}, {"member": "aminated monoclinic HfO₂(001), with 3.8 bridging NH₂ and 3.8 bridging OH per nm²", "note": "0.9 per nm²; H bonded to the surface's Hf at 2.01 Å; counted from a metastable form of the clean slab; its class is unchecked against measurements", "r²SCAN+rVV10": -0.76, "rev-vdW-DF2": -0.44, "RPBE-D3": -0.41, "HSE06-D3": -1.05, "ωB97M-V": -0.8}, {"member": "hydroxylated monoclinic HfO₂(001), with 7.6 bridging OH per nm²", "note": "0.9 per nm²; H bonded to the surface's Hf at 1.97 Å; its class is unchecked against measurements", "r²SCAN+rVV10": -1.01, "rev-vdW-DF2": -0.68, "RPBE-D3": -0.55, "HSE06-D3": -1.28, "ωB97M-V": -1.03}], "agreement": {"margin": 0.05, "all methods": {"on_each_member's_sign": {"agree": 4, "disagree": 0}, "on_each_pair's_order": {"agree": 5, "disagree": 1}}, "rev-vdW-DF2 against r²SCAN+rVV10": {"on_each_member's_sign": {"agree": 4, "disagree": 0}, "on_each_pair's_order": {"agree": 5, "disagree": 0, "too_close_to_tell": 1}, "mean_difference": 0.322, "mean_absolute_difference_as_percent_of_the_mean_size": 26.8, "mean_absolute_difference_in_changes_between_members_as_percent_of_their_mean_size": 20.4}, "RPBE-D3 against r²SCAN+rVV10": {"on_each_member's_sign": {"agree": 4, "disagree": 0}, "on_each_pair's_order": {"agree": 5, "disagree": 0, "too_close_to_tell": 1}, "mean_difference": 0.405, "mean_absolute_difference_as_percent_of_the_mean_size": 33.6, "mean_absolute_difference_in_changes_between_members_as_percent_of_their_mean_size": 29.9}, "HSE06-D3 against r²SCAN+rVV10": {"on_each_member's_sign": {"agree": 4, "disagree": 0}, "on_each_pair's_order": {"agree": 5, "disagree": 0, "too_close_to_tell": 1}, "mean_difference": -0.25, "mean_absolute_difference_as_percent_of_the_mean_size": 20.7, "mean_absolute_difference_in_changes_between_members_as_percent_of_their_mean_size": 11.3}, "ωB97M-V against r²SCAN+rVV10": {"on_each_member's_sign": {"agree": 4, "disagree": 0}, "on_each_pair's_order": {"agree": 5, "disagree": 0, "too_close_to_tell": 1}, "mean_difference": -0.01, "mean_absolute_difference_as_percent_of_the_mean_size": 3.7, "mean_absolute_difference_in_changes_between_members_as_percent_of_their_mean_size": 9.8}}}]}